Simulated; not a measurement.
{"formula": "La15GdO24", "space_group": "C2", "property": "phonon spectrum", "method": {"name": "harmonic phonons by finite displacements in r²SCAN", "program": "The DFT code for the forces and phonopy 4.13 for the interpolation, with our own scripts for the force constants and sums", "known_error": "In our tests of r²SCAN on magnetic insulators, mostly with a U, the highest optical frequency at Γ, without any longitudinal shift, was typically 1% from the measured one and at worst 35% (17 crystals), and the entropy, which lacks the spins' part, up to 22% too low (4)."}, "notes": ["The force constants are from frozen waves at 2 distinct wavevectors, on a superlattice that is at least 11 Å across.", "The LO–TO splitting is from Born charges and ε∞ found by perturbation theory with PBEsol, on the crystal as relaxed in PBEsol, so the longitudinal modes and the highest frequency are less sure than the rest.", "The optical frequencies at Γ are without the shift of the longitudinal modes.", "The sums over the modes are given whether or not the crystal survives to each temperature, and leave out anharmonicity, thermal expansion and the spins' part.", "An instability between the calculated wavevectors could be missed, as could a weak one to a uniform strain.", "The Debye temperature is that of a Debye spectrum with the same mean frequency, and can lie far from the usual one, which rests on the sound waves.", "The dispersion's lines are in the reciprocal axes of the conventional cell, and run from Γ up to the wave that doubles the primitive cell. A point with * is interpolated, which is least sure for the lowest branches, and can make a real mode imaginary. At ζ = 0 the longitudinal modes have their shift for that direction. Only the lowest and the highest modes are listed, and … stands for the rest.", "Wavevectors q are in the reciprocal axes of the conventional cell.", "The remaining notes are on the crystal's structure and ground state.", "The gap in r²SCAN is typically 20 to 30% too narrow, by our tests.", "r²SCAN can choose the wrong magnetic order, or give one to a crystal that really has none."], "caution": "The crystal's structure or ground state is in some doubt; see the notes after the results.", "structure": {"cell": {"a": 16.01, "b": 11.339, "c": 11.338, "beta": 134.86}, "sites": [["La", "2a", 0, 0.0005, 0], ["La", "2a", 0, 0.5, 0], ["La", "2b", 0, 0.5573, 0.5], ["La", "4c", 0.0006, 0.2776, 0.7494], ["La", "4c", 0.0019, 0.7813, 0.7497], ["La", "4c", 0.2198, 0.0301, 0.4716], ["La", "4c", 0.2222, 0.5286, 0.973], ["La", "4c", 0.2493, 0.2775, 0.7768], ["La", "4c", 0.2484, 0.7808, 0.7193], ["Gd", "2b", 0, 0.0606, 0.5], ["O", "4c", 0.0974, 0.9126, 0.4916], ["O", "4c", 0.1025, 0.1506, 0.2134], ["O", "4c", 0.1024, 0.4068, 0.7128], ["O", "4c", 0.1022, 0.6507, 0.9911], ["O", "4c", 0.1256, 0.1346, 0.769], ["O", "4c", 0.129, 0.4184, 0.2776], ["O", "4c", 0.1282, 0.6415, 0.4794], ["O", "4c", 0.1289, 0.9182, 0.9823], ["O", "4c", 0.1348, 0.1758, 0.5162], ["O", "4c", 0.1394, 0.3799, 0.0175], ["O", "4c", 0.1405, 0.6762, 0.7617], ["O", "4c", 0.14, 0.8804, 0.2638]], "relaxed_in": "r²SCAN", "starting_structure": "a guess, made by putting other elements into another crystal's structure, and relaxing or resizing it with learned potentials"}, "values": {"has_imaginary_modes": false, "highest_frequency_cm-1": 536, "optical_frequencies_at_gamma_cm-1": [75, 80, 80, 81, 88, 90, 90, 90, 92, 94, 94, 95, 109, 110, 111, 114, 120, 120, 121, 126, 127, 127, 131, 131, 133, 140, 140, 141, 142, 144, 163, 168, 170, 172, 173, 174, 175, 176, 178, 178, 178, 179, 218, 218, 219, 224, 226, 228, 239, 243, 244, 245, 247, 248, 249, 251, 253, 254, 256, 257, 259, 259, 262, 272, 273, 273, 274, 275, 276, 277, 277, 283, 283, 285, 292, 298, 298, 298, 303, 305, 306, 306, 308, 313, 319, 320, 321, 326, 327, 341, 345, 347, 347, 348, 352, 354, 360, 361, 361, 365, 370, 374, 451, 472, 476, 477, 493, 494, 494, 499, 505, 506, 514, 515, 516, 518, 518], "highest_longitudinal_frequency_at_gamma_cm-1": 531, "frequencies_at_zone_boundary_cm-1": {"q = (1, 0, 0)": [67, 69, 69, 70, 71, 76, 77, 77, 80, 84, 87, 88, 88, 88, 88, 100, 100, 101, 101, 102, 121, 123, 123, 130, 130, 131, 132, 140, 141, 142, 145, 145, 147, 154, 167, 168, 170, 171, 172, 174, 181, 186, 188, 191, 195, 200, 202, 205, 212, 219, 222, 224, 227, 228, 236, 237, 242, 247, 249, 251, 253, 255, 260, 260, 265, 266, 266, 270, 272, 272, 285, 285, 286, 288, 292, 294, 294, 295, 297, 301, 307, 309, 310, 312, 314, 315, 317, 317, 318, 333, 337, 339, 340, 344, 348, 350, 354, 357, 360, 360, 362, 366, 366, 373, 467, 468, 470, 482, 487, 488, 490, 495, 497, 497, 516, 516, 519, 533, 535, 536]}, "dispersion_cm-1": {"(ζ, 0, 0)": {"ζ = 0": [0, 0, 0, 75, 80, 80, 81, 88, 89, 90, 90, 92, 94, 94, 95, 109, 110, "…", 515, 516, 518, 518, 528], "ζ = 1/2*": [40, 40, 73, 74, 78, 79, 79, 84, 85, 87, 89, 90, 91, 94, 99, "…", 512, 515, 521, 527, 531], "ζ = 1": [67, 69, 69, 69, 71, 76, 77, 77, 80, 84, 87, 88, 88, 88, 88, "…", 516, 519, 533, 535, 536]}, "(0, ζ, 0)": {"ζ = 0": [0, 0, 0, 75, 80, 80, 81, 88, 89, 90, 90, 92, 94, 94, 95, 109, 110, "…", 515, 515, 518, 518, 528], "ζ = 1/2*": [39, 42, 72, 76, 77, 78, 81, 82, 84, 88, 88, 91, 92, 96, 99, "…", 512, 515, 524, 526, 530], "ζ = 1": [67, 69, 69, 69, 71, 76, 77, 77, 80, 84, 87, 88, 88, 88, 88, "…", 516, 519, 533, 535, 536]}, "(0, 0, ζ)": {"ζ = 0": [0, 0, 0, 75, 80, 80, 81, 88, 89, 90, 90, 92, 94, 94, 95, 109, 110, "…", 515, 516, 517, 518, 530], "ζ = 1/4*": [28, 29, 51, 70, 76, 79, 81, 86, 88, 89, 93, 94, 96, 98, 99, "…", 513, 514, 517, 521, 530], "ζ = 1/2*": [49, 53, 59, 60, 75, 76, 83, 86, 87, 89, 91, 93, 97, 98, 99, "…", 511, 514, 515, 526, 527]}}, "density_of_states": {"bin_width_cm-1": 40, "percent_of_modes": [0, 5, 13, 10, 9, 7, 14, 15, 9, 4, 0, 3, 9, 2]}, "mean_frequency_cm-1": 255, "mean_frequency_by_element_cm-1": {"La": 141, "Gd": 135, "O": 332}, "debye_temperature_of_the_mean_frequency_K": 490, "widest_gap_cm-1": 76, "branch_groups": [{"branches": 104, "range_cm-1": [0, 375], "kinetic_energy_percent": {"O": 54, "La": 43}}, {"branches": 16, "range_cm-1": [451, 536], "kinetic_energy_percent": {"O": 96}}], "zero_point_energy_meV_per_atom": 47.5, "vibrational_free_energy_meV_per_atom": {"50 K": 47, "100 K": 45, "200 K": 32, "298 K": 10, "600 K": -97, "1000 K": -296}, "vibrational_entropy_J_per_K_mol_atoms": {"50 K": 1.9, "100 K": 7.0, "200 K": 17.3, "298 K": 25.3, "600 K": 41.4, "1000 K": 53.9}, "isochoric_heat_capacity_J_per_K_mol_atoms": {"50 K": 4.2, "100 K": 10.9, "200 K": 18.6, "298 K": 21.6, "600 K": 24.0, "1000 K": 24.6}, "isochoric_specific_heat_at_298_K_J_per_g_K": 0.329, "mean_on_site_force_constant_N_per_m": {"La": 199, "Gd": 207, "O": 113}, "rms_displacement_along_one_axis_at_298_K_Å": {"La": 0.07, "Gd": 0.068, "O": 0.088}, "rms_displacement_along_one_axis_at_0_K_Å": {"La": 0.032, "Gd": 0.031, "O": 0.06}, "rms_displacement_by_axis_at_298_K_Å": {"La": {"a": 0.071, "b": 0.07, "c": 0.07}, "Gd": {"a": 0.069, "b": 0.068, "c": 0.068}, "O": {"a": 0.088, "b": 0.088, "c": 0.088}}}, "ground_state": {"method": "r²SCAN", "program": "dft", "energy_above_hull_meV_per_atom": 5, "magnetic_order": "ferromagnetic", "kind_of_order_is_decided_in_this_method": false}, "notes_on_the_results": {"notes": ["The zone's boundary is listed only where a wave doubles the cell. The softest mode there has 81% of its kinetic energy on La and 13% on O.", "The forces are those of its calculated ferromagnetic order at 0 K.", "The remaining notes are on the crystal's structure and ground state.", "The magnetic order is undecided, since the lowest states are too close to rank with confidence. The spins lie 9.8 Å or more apart and hardly couple, so they would be paramagnetic at all but the lowest temperatures."]}, "run_times": {"this_property": ["r²SCAN single point, 187 runs (spin-polarised): from 34 s (40 atoms, 16 k-points) to 2.0 min (80 atoms, 2×2×2 k-mesh) on 16 vCPUs, summing to 3.5 h.", "PBEsol single point, 2 runs (40 atoms, spin-polarised): 23 s (16 k-points) and 59 s (4×4×4 k-mesh) on 16 vCPUs (AMD EPYC).", "PBEsol relaxation (40 atoms, 16 k-points, spin-polarised, 5 steps): 36 s on 16 vCPUs (AMD EPYC).", "PBEsol single point with band energies, 2 runs (40 atoms, 4×4×4 k-mesh, spin-polarised): 96 s (bands at 11 k-points) and 2.2 min (bands at 53 k-points) on 16 vCPUs (AMD EPYC).", "PBEsol DFPT permittivity and Born charges with their ground state (40 atoms, 16 k-points, further k-points of its own for the field's response, spin-polarised): 2.1 min on 16 vCPUs (AMD EPYC).", "phonopy, phonon spectrum and thermal properties from given force constants (40 atoms): 12 s on 4 vCPUs (AMD EPYC).", "phonopy, phonon density of states from given force constants (40 atoms): 5 s on 4 vCPUs (AMD EPYC).", "phonopy, phonon dispersion from given force constants (40 atoms): 2 s on 4 vCPUs (AMD EPYC).", "Together these used 58 vCPU-hours."]}}